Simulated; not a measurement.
{"series": "Ordered monolayers: O–H* + R–SiMe₂(NMe₂) → O–SiMe₂R* + HNMe₂; hydroxylated monoclinic HfO₂(-111), with 2.3 terminal OH and 2.3 bridging OH per nm²; 2.29 molecules per nm²", "what_changes": "the tail", "about": "These values are gathered from the members' own records, and the series may have further members that aren't given here. A pair of members is compared in the methods that have both. The methods disagree on it if two put it in opposite orders, each by more than any stated margin, and it's otherwise too close to tell if one is within that margin. Signs are counted likewise. A percentage is null where the mean size is within the margin. Agreement between methods doesn't show that they're right.", "quantities": [{"quantity": "the energy of the equation, per molecule, in eV", "methods_and_checks": ["Plane-wave PAW DFT in VASP 6.6.1, at 0 K with no vibrations. rev-vdW-DF2 relaxed the structures, and r²SCAN+rVV10, optB88-vdW and BEEF-vdW are single points on those. These calculations missed our marks against measured monolayers, as their changes of work function are off by 69 to 87%, mostly too negative, and their energies are unchecked. A second, harder search of 55 random layers found a packing over 0.1 eV lower for 3 of them, by up to 0.3 eV (16%). It moved their changes of work function, which depend strongly on the packing, by about 0.14 eV (12%) on average, and by up to 1.6 eV."], "members": [{"member": "R = butyl", "rev-vdW-DF2": -1.18, "r²SCAN+rVV10": -1.28, "optB88-vdW": -1.42, "BEEF-vdW": -1.11}, {"member": "R = phenyl", "rev-vdW-DF2": -1.17, "r²SCAN+rVV10": -1.28, "optB88-vdW": -1.42, "BEEF-vdW": -1.17}, {"member": "R = octyl", "rev-vdW-DF2": -1.48, "r²SCAN+rVV10": -1.58, "optB88-vdW": -1.85, "BEEF-vdW": -1.4}, {"member": "R = 1H,1H,2H,2H-perfluorodecyl", "rev-vdW-DF2": -1.56, "r²SCAN+rVV10": -1.82, "optB88-vdW": -2.09, "BEEF-vdW": -1.61}, {"member": "R = dodecyl", "rev-vdW-DF2": -1.81, "r²SCAN+rVV10": -1.92, "optB88-vdW": -2.33, "BEEF-vdW": -1.62}, {"member": "R = octadecyl", "rev-vdW-DF2": -2.35, "r²SCAN+rVV10": -2.47, "optB88-vdW": -3.09, "BEEF-vdW": -2.08}], "agreement": {"margin": 0.1, "all methods": {"on_each_member's_sign": {"agree": 6, "disagree": 0}, "on_each_pair's_order": {"agree": 12, "disagree": 0, "too_close_to_tell": 3}}, "r²SCAN+rVV10 against rev-vdW-DF2": {"on_each_member's_sign": {"agree": 6, "disagree": 0}, "on_each_pair's_order": {"agree": 12, "disagree": 0, "too_close_to_tell": 3}, "mean_difference": -0.133, "mean_absolute_difference_as_percent_of_the_mean_size": 8.4, "mean_absolute_difference_in_changes_between_members_as_percent_of_their_mean_size": 10.9}, "optB88-vdW against rev-vdW-DF2": {"on_each_member's_sign": {"agree": 6, "disagree": 0}, "on_each_pair's_order": {"agree": 13, "disagree": 0, "too_close_to_tell": 2}, "mean_difference": -0.442, "mean_absolute_difference_as_percent_of_the_mean_size": 27.7, "mean_absolute_difference_in_changes_between_members_as_percent_of_their_mean_size": 44.3}, "BEEF-vdW against rev-vdW-DF2": {"on_each_member's_sign": {"agree": 6, "disagree": 0}, "on_each_pair's_order": {"agree": 12, "disagree": 0, "too_close_to_tell": 3}, "mean_difference": 0.0933, "mean_absolute_difference_as_percent_of_the_mean_size": 6.9, "mean_absolute_difference_in_changes_between_members_as_percent_of_their_mean_size": 27.7}}}, {"quantity": "the change of work function, in eV", "methods_and_checks": ["Plane-wave PAW DFT in VASP 6.6.1, at 0 K with no vibrations. rev-vdW-DF2 relaxed the structures, and r²SCAN+rVV10, optB88-vdW and BEEF-vdW are single points on those. These calculations missed our marks against measured monolayers, as their changes of work function are off by 69 to 87%, mostly too negative, and their energies are unchecked. A second, harder search of 55 random layers found a packing over 0.1 eV lower for 3 of them, by up to 0.3 eV (16%). It moved their changes of work function, which depend strongly on the packing, by about 0.14 eV (12%) on average, and by up to 1.6 eV."], "members": [{"member": "R = butyl", "rev-vdW-DF2": -0.35, "r²SCAN+rVV10": -0.33, "optB88-vdW": -0.34, "BEEF-vdW": -0.32}, {"member": "R = phenyl", "rev-vdW-DF2": -0.18, "r²SCAN+rVV10": -0.16, "optB88-vdW": -0.18, "BEEF-vdW": -0.16}, {"member": "R = octyl", "rev-vdW-DF2": -0.36, "r²SCAN+rVV10": -0.34, "optB88-vdW": -0.36, "BEEF-vdW": -0.33}, {"member": "R = 1H,1H,2H,2H-perfluorodecyl", "rev-vdW-DF2": 0.83, "r²SCAN+rVV10": 0.86, "optB88-vdW": 0.84, "BEEF-vdW": 0.86}, {"member": "R = dodecyl", "rev-vdW-DF2": -0.39, "r²SCAN+rVV10": -0.37, "optB88-vdW": -0.38, "BEEF-vdW": -0.36}, {"member": "R = octadecyl", "rev-vdW-DF2": -0.37, "r²SCAN+rVV10": -0.35, "optB88-vdW": -0.37, "BEEF-vdW": -0.35}], "agreement": {"margin": 0.3, "all methods": {"on_each_member's_sign": {"agree": 5, "disagree": 0, "too_close_to_tell": 1}, "on_each_pair's_order": {"agree": 5, "disagree": 0, "too_close_to_tell": 10}}, "r²SCAN+rVV10 against rev-vdW-DF2": {"on_each_member's_sign": {"agree": 5, "disagree": 0, "too_close_to_tell": 1}, "on_each_pair's_order": {"agree": 5, "disagree": 0, "too_close_to_tell": 10}, "mean_difference": 0.0217, "mean_absolute_difference_as_percent_of_the_mean_size": 5.2, "mean_absolute_difference_in_changes_between_members_as_percent_of_their_mean_size": 0.7}, "optB88-vdW against rev-vdW-DF2": {"on_each_member's_sign": {"agree": 5, "disagree": 0, "too_close_to_tell": 1}, "on_each_pair's_order": {"agree": 5, "disagree": 0, "too_close_to_tell": 10}, "mean_difference": 0.005, "mean_absolute_difference_as_percent_of_the_mean_size": 1.2, "mean_absolute_difference_in_changes_between_members_as_percent_of_their_mean_size": 1.3}, "BEEF-vdW against rev-vdW-DF2": {"on_each_member's_sign": {"agree": 5, "disagree": 0, "too_close_to_tell": 1}, "on_each_pair's_order": {"agree": 5, "disagree": 0, "too_close_to_tell": 10}, "mean_difference": 0.0267, "mean_absolute_difference_as_percent_of_the_mean_size": 6.5, "mean_absolute_difference_in_changes_between_members_as_percent_of_their_mean_size": 1.2}}}]}